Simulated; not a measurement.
{"material": "F-43m InAs(110) on Fm-3m CaSe(100)", "family": "junctions of semiconductors and insulators", "design": {"substrate": "CaSe", "film": "InAs", "fit": 1}, "method": "One abrupt interface between two stoichiometric slabs in vacuum, at 0 K, with the film strained to the substrate. Indices are on the axes of each space group's standard setting. Each crystal was relaxed beforehand in r²SCAN+rVV10 in VASP. The learned potential PET-MAD ranked its faces and endings, and with D3 chose the arrangement, and but for magnetic metals and some other magnets set the film's thinning and inner displacements and each slab's far face, which DFT holds as they are. r²SCAN+rVV10 in our DFT code (PAW, 480 eV, dipole correction) relaxed up to 6 Å on each side of the interface, and the same atoms of each slab alone, for up to three pairs of endings. The values are those of the pair with the highest work of separation less the cost of its two cuts, which is the potential's less what the bare slabs gain in DFT. Band edges are those of the unstrained bulk crystals in HSE06, plus any spin–orbit shift from r²SCAN in VASP, lined up by the atoms' potentials in each slab's middle, and followed to the interface along any field there.", "check_against_measurements": {"summary": "The valence offsets were compared with published measurements on 103 pairs, whatever face was measured, and the conduction offsets on 40, many of them derived from measured gaps. They were 0.91 and 0.93 eV off (root mean square). Half of the valence offsets were within 0.38 eV, but 19 missed by over 1 eV, and the worst by 3.9 eV. Sorted afterwards, those with a face that is said to be made neutral by a partly filled plane, or with a warning of a field, did no better than predicting no change, and those with a gap of over 6 eV were about 1.2 eV off. The work and the dipole are unchecked. About a fifth of the library was added after this comparison: most of its magnets, ordered alloys and semimetals, every crystal of over 24 atoms, and those with Pr, Nd or a noble gas.", "properties": {"valence offset": {"bar": "missed, with a mean error in a change of 0.92 eV, against a bar of 0.35 and 1.76 for predicting no change", "least_change_taken_as_resolved": "0.95 eV"}, "conduction offset": {"bar": "missed, with a mean error in a change of 0.70 eV, against a bar of 0.35 and 1.42 for predicting no change", "least_change_taken_as_resolved": "0.95 eV"}}}, "known_limit": "Our DFT code often warns that a k-mesh, which is shifted off Γ, lacks the crystal's symmetry. For 107 bulk crystals with that warning, the HSE06 gaps were within 0.1 eV of VASP's. Its effect on the slabs is untested.", "warnings": ["Nothing tests how far the two crystals would react in time, or whether this interface could be grown. Other faces, endings or oxygen contents can give very different values."], "caution": "Some of these results are doubtful; see the notes after them.", "substrate": {"formula": "CaSe", "space_group": "Fm-3m", "lattice_lengths_A": [5.92, 5.92, 5.92], "face": "(100)", "cells_in_the_ending": 1, "outer_planes_before_relaxing": "CaSe, CaSe at 3.0 Å", "on_the_relaxed_bare_face": "each element's outermost atom lies at a depth of 0.0 Å for Se and 0.1 Å for Ca", "hse06_gap_eV": 2.85, "r2scan_rvv10_gap_without_spin_orbit_coupling_eV": 2.46, "spin_orbit_coupling_included": true, "bare_ionisation_energy_eV": 5.04, "bare_electron_affinity_eV": 2.19}, "film": {"formula": "InAs", "space_group": "F-43m", "lattice_lengths_A": [6.088, 6.088, 6.088], "face": "(110)", "cells_in_the_ending": 1, "outer_planes_before_relaxing": "InAs, InAs at 2.2 Å", "on_the_relaxed_bare_face": "each element's outermost atom lies at a depth of 0.0 Å for As and 0.8 Å for In", "note": "The lattice lengths are the unstrained crystal's, and the bare levels the strained film's.", "hse06_gap_eV": 0.29, "r2scan_rvv10_gap_without_spin_orbit_coupling_eV": 0.12, "spin_orbit_coupling_included": true, "bare_ionisation_energy_eV": 5.14, "bare_electron_affinity_eV": 4.85}, "fit": "2 cells of InAs(110) on 3 of CaSe(100), with [1-10] along [011], in 52.6 Å² and 86 atoms; the film is strained by +3.1% and −2.8% in the plane and −0.6% along its normal", "values": {"valence_offset_eV": 1.14, "conduction_offset_eV": -1.42, "work_of_separation_J_per_m2": 0.53, "shortest_distance_across_A": 2.9, "interface_dipole_eV": 1.24, "alignment": "straddling (type I), with the lower conduction edge in InAs and the higher valence edge in InAs"}, "standard_errors": {}, "definitions": {"valence_offset_eV": "The film's valence edge less the substrate's.", "conduction_offset_eV": "The film's conduction edge less the substrate's.", "work_of_separation_J_per_m2": "The energy to part the interface into two relaxed slabs, with the film still strained.", "shortest_distance_across_A": "The shortest distance between an atom of the substrate and one of the film.", "interface_dipole_eV": "How far joining raises the film's levels against the substrate's, from where a common vacuum level puts them."}, "search": ["the learned potential PET-MAD, with D3's dispersion, relaxed 32 placings, and has a work of separation of 0.54 J/m² for this one", "CaSe ends, before relaxing and in one cell of its face, in CaSe, CaSe at 3.0 Å", "InAs ends, before relaxing and in one cell of its face, in InAs, InAs at 2.2 Å"], "other_endings": [], "bonding": "shortest distance across 2.90 Å (As–Ca, the film's atom first); contacts within 1.17 times their covalent radii and 0.7 Å of both atoms' shortest: As–Ca 3.8 per nm² at 2.90–2.92 Å, In–Se 3.8 per nm² at 2.97–3.05 Å", "structure": {"cell_A": [[4.186, 0.0, 0.0], [0.0, 12.559, 0.0], [0.0, 0.0, 56.0]], "symbols": "Ca Se Ca Se Ca Se Ca Se Ca Se Ca Se Ca Se Ca Se Ca Se Ca Se Ca Se Ca Se Ca Se Ca Se Ca Se Ca Se Ca Se Ca Se Ca Se Ca Se Ca Se In As In As In As In As In As In As In As In As In As In As In As In As In As In As In As In As In As In As In As In As In As In As", "substrate_atoms": 42, "positions_from_the_learned_potential_A": [[0.0, 12.56, 7.0], [2.09, 2.09, 6.89], [2.09, 2.09, 9.85], [4.18, 12.56, 9.9], [0.0, 0.0, 12.83], [2.09, 2.09, 12.83], [2.09, 2.09, 15.79], [0.0, 0.0, 15.79], [0.0, 0.0, 18.75], [2.09, 2.09, 18.75], [2.09, 2.1, 21.73], [0.0, 12.56, 21.79], [0.0, 12.54, 24.77], [2.1, 2.23, 24.74], [0.0, 4.19, 7.0], [2.09, 6.28, 6.89], [2.09, 6.28, 9.85], [4.18, 4.19, 9.9], [0.0, 4.19, 12.83], [2.09, 6.28, 12.83], [2.09, 6.28, 15.79], [0.0, 4.19, 15.79], [0.0, 4.19, 18.75], [2.09, 6.28, 18.75], [2.09, 6.29, 21.66], [4.19, 4.17, 21.65], [0.0, 4.3, 24.53], [2.1, 6.25, 24.5], [0.0, 8.37, 7.0], [2.09, 10.46, 6.89], [2.09, 10.47, 9.85], [4.18, 8.37, 9.9], [0.0, 8.37, 12.83], [2.09, 10.47, 12.83], [2.09, 10.47, 15.79], [0.0, 8.37, 15.79], [0.0, 8.37, 18.75], [2.09, 10.47, 18.75], [2.09, 10.46, 21.78], [0.0, 8.41, 21.68], [0.0, 8.27, 24.61], [2.09, 10.4, 24.93], [2.09, 2.3, 48.36], [0.0, 0.97, 49.11], [0.0, 12.17, 46.83], [2.1, 10.58, 46.7], [2.1, 2.72, 44.56], [0.0, 1.12, 44.62], [4.19, 12.16, 42.46], [2.09, 10.57, 42.46], [2.09, 9.02, 40.33], [4.19, 1.15, 40.33], [4.19, 12.16, 38.19], [2.09, 10.57, 38.19], [2.09, 2.74, 36.05], [4.19, 1.15, 36.05], [4.19, 12.16, 33.91], [2.09, 10.57, 33.91], [2.09, 2.83, 31.72], [0.0, 1.25, 31.85], [0.0, 12.16, 29.84], [2.1, 10.63, 29.8], [2.1, 2.3, 27.71], [0.01, 0.81, 27.56], [2.09, 8.58, 48.36], [0.0, 7.25, 49.11], [0.0, 5.89, 46.83], [2.1, 4.3, 46.7], [2.1, 9.0, 44.56], [0.0, 7.4, 44.62], [4.19, 5.88, 42.46], [2.09, 4.29, 42.46], [2.09, 2.74, 40.33], [4.19, 7.43, 40.33], [4.19, 5.88, 38.19], [2.09, 4.29, 38.19], [2.09, 9.02, 36.05], [4.19, 7.43, 36.05], [4.19, 5.88, 33.91], [2.09, 4.29, 33.91], [2.1, 8.95, 31.82], [0.0, 7.36, 31.73], [0.0, 5.91, 29.5], [2.1, 4.29, 29.46], [2.1, 8.98, 27.81], [0.0, 7.51, 27.4]], "relaxed_positions_A": [[0.0, 12.56, 7.0], [2.09, 2.09, 6.89], [2.09, 2.09, 9.85], [4.18, 12.56, 9.9], [0.0, 0.0, 12.83], [2.09, 2.09, 12.83], [2.09, 2.09, 15.79], [0.0, 0.0, 15.79], [0.0, 0.0, 18.75], [2.09, 2.09, 18.75], [2.09, 2.1, 21.72], [0.0, 12.55, 21.8], [0.0, 12.54, 24.78], [2.1, 2.22, 24.74], [0.0, 4.19, 7.0], [2.09, 6.28, 6.89], [2.09, 6.28, 9.85], [4.18, 4.19, 9.9], [0.0, 4.19, 12.83], [2.09, 6.28, 12.83], [2.09, 6.28, 15.79], [0.0, 4.19, 15.79], [0.0, 4.19, 18.75], [2.09, 6.28, 18.75], [2.09, 6.28, 21.66], [4.19, 4.16, 21.65], [0.0, 4.29, 24.53], [2.1, 6.24, 24.49], [0.0, 8.37, 7.0], [2.09, 10.46, 6.89], [2.09, 10.47, 9.85], [4.18, 8.37, 9.9], [0.0, 8.37, 12.83], [2.09, 10.47, 12.83], [2.09, 10.47, 15.79], [0.0, 8.37, 15.79], [0.0, 8.37, 18.75], [2.09, 10.47, 18.75], [2.09, 10.45, 21.76], [0.0, 8.41, 21.68], [0.0, 8.26, 24.6], [2.1, 10.39, 24.99], [2.1, 2.31, 48.37], [0.0, 0.98, 49.12], [0.01, 12.18, 46.84], [2.1, 10.59, 46.71], [2.1, 2.73, 44.58], [0.01, 1.13, 44.64], [4.19, 12.17, 42.48], [2.1, 10.58, 42.48], [2.1, 9.03, 40.34], [4.19, 1.16, 40.34], [4.19, 12.17, 38.2], [2.1, 10.58, 38.2], [2.1, 2.75, 36.06], [4.19, 1.16, 36.06], [4.19, 12.17, 33.92], [2.1, 10.58, 33.92], [2.1, 2.84, 31.72], [0.0, 1.25, 31.86], [0.0, 12.16, 29.85], [2.1, 10.62, 29.78], [2.1, 2.3, 27.7], [0.0, 0.82, 27.57], [2.1, 8.59, 48.37], [0.0, 7.26, 49.12], [0.01, 5.9, 46.84], [2.1, 4.31, 46.71], [2.1, 9.01, 44.58], [0.01, 7.41, 44.64], [4.19, 5.89, 42.48], [2.1, 4.3, 42.48], [2.1, 2.75, 40.34], [4.19, 7.44, 40.34], [4.19, 5.89, 38.2], [2.1, 4.3, 38.2], [2.1, 9.03, 36.06], [4.19, 7.44, 36.06], [4.19, 5.89, 33.92], [2.1, 4.3, 33.92], [2.1, 8.96, 31.82], [0.0, 7.37, 31.75], [0.0, 5.94, 29.51], [2.1, 4.31, 29.47], [2.1, 9.02, 27.72], [0.0, 7.5, 27.41]], "largest_force_eV_per_A": 0.052}, "notes_on_the_results": {"warnings": ["r²SCAN all but closes InAs's gap, so its edges are less sure."]}, "run_times": ["structure search with the learned potential PET-MAD and D3 (86 atoms): 129 s on 16 vCPUs (AMD EPYC).", "r²SCAN+rVV10 potentials and edges of a bulk crystal in our DFT code, 2 runs (2 atoms): 4 to 9 s each on 16 vCPUs (AMD EPYC).", "HSE06 band edges of a bulk crystal in our DFT code, 2 runs (2 atoms): 5 to 6 s each on 16 vCPUs (AMD EPYC).", "r²SCAN+rVV10 relaxation of a slab in our DFT code, 3 runs (42 to 86 atoms): 25 to 189 s each on 16 vCPUs (AMD EPYC, Intel Xeon).", "r²SCAN+rVV10 single point of a slab in our DFT code, 3 runs (42 to 86 atoms): 37 to 101 s each on 16 vCPUs (AMD EPYC, Intel Xeon)."]}